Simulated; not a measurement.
{"material": "Cmc2₁ Bi₂SiO₅(100) on F-43m GaAs(110)", "family": "junctions of semiconductors and insulators", "design": {"substrate": "GaAs", "film": "Bi2SiO5", "fit": 1}, "method": "One abrupt interface between two stoichiometric slabs in vacuum, at 0 K, with the film strained to the substrate. Indices are on the axes of each space group's standard setting. Each crystal was relaxed beforehand in r²SCAN+rVV10 in VASP. The learned potential PET-MAD ranked its faces and endings, and with D3 chose the arrangement, and but for magnetic metals and some other magnets set the film's thinning and inner displacements and each slab's far face, which DFT holds as they are. r²SCAN+rVV10 in our DFT code (PAW, 480 eV, dipole correction) relaxed up to 6 Å on each side of the interface, and the same atoms of each slab alone, for up to three pairs of endings. The values are those of the pair with the highest work of separation less the cost of its two cuts, which is the potential's less what the bare slabs gain in DFT. That pair's bare film is then compared, by its shape, with a table, made once beforehand, of the substrates that this library's calculations relaxed for the same cut of its face. Here the most like of them lies clearly above the lowest in a cell that tiles this one, of those with no more paired anions. So the film is also started from that lowest slab, strained to fit, and relaxed and run in the same way as the search's. It ends 0.12 J/m² lower, so the work of separation, the film's bare levels and the dipole are that film's. The field that carries the film's band edges to the interface in the joined cell is still fitted with the search's own film. Band edges are those of the unstrained bulk crystals in HSE06, plus any spin–orbit shift, lined up by the atoms' potentials in each slab's middle, and followed to the interface along any field there. The spin–orbit shifts of Bi₂SiO₅ are HSE06's own, on that build. They're how far the whole zone's edges move, against the mean potential, when the coupling is turned on. The spin–orbit shifts of GaAs are from r²SCAN in VASP.", "check_against_measurements": {"summary": "The valence offsets were compared with published measurements on 103 pairs, whatever face was measured, and the conduction offsets on 40, many of them derived from measured gaps. They were 0.91 and 0.93 eV off (root mean square). Half of the valence offsets were within 0.38 eV, but 19 missed by over 1 eV, and the worst by 3.9 eV. Sorted afterwards, those with a face that is said to be made neutral by a partly filled plane, or with a warning of a field, did no better than predicting no change, and those with a gap of over 6 eV were about 1.2 eV off. The work and the dipole are unchecked. About a fifth of the library was added after this comparison: most of its magnets, ordered alloys and semimetals, every crystal of over 24 atoms, and those with Pr, Nd or a noble gas.", "properties": {"valence offset": {"bar": "missed, with a mean error in a change of 0.92 eV, against a bar of 0.35 and 1.76 for predicting no change", "least_change_taken_as_resolved": "0.95 eV"}, "conduction offset": {"bar": "missed, with a mean error in a change of 0.70 eV, against a bar of 0.35 and 1.42 for predicting no change", "least_change_taken_as_resolved": "0.95 eV"}}}, "known_limit": "Our DFT code often warns that a k-mesh, which is shifted off Γ, lacks the crystal's symmetry. For 107 bulk crystals with that warning, the HSE06 gaps were within 0.1 eV of VASP's. Its effect on the slabs is untested.", "warnings": ["Nothing tests how far the two crystals would react in time, or whether this interface could be grown. Other faces, endings or oxygen contents can give very different values."], "caution": "Some of these results are doubtful; see the notes after them.", "substrate": {"formula": "GaAs", "space_group": "F-43m", "lattice_lengths_A": [5.65, 5.65, 5.65], "face": "(110)", "cells_in_the_ending": 1, "outer_planes_before_relaxing": "GaAs, GaAs at 2.0 Å", "on_the_relaxed_bare_face": "each element's outermost atom lies at a depth of 0.0 Å for As and 0.7 Å for Ga", "hse06_gap_eV": 1.31, "r2scan_rvv10_gap_without_spin_orbit_coupling_eV": 1.02, "spin_orbit_coupling_included": true, "bare_ionisation_energy_eV": 5.17, "bare_electron_affinity_eV": 3.86}, "film": {"formula": "Bi2SiO5", "space_group": "Cmc2_1", "lattice_lengths_A": [15.134, 5.467, 5.31], "face": "(100)", "cells_in_the_ending": 1, "outer_planes_before_relaxing": "O₂, Bi₂ at 1.3 Å, O₂ at 2.4 Å (the cut goes through a plane of O₄, and leaves it partly filled, with O₂)", "on_the_relaxed_bare_face": "each element's outermost atom lies at a depth of 0.0 Å for O, 0.4 Å for Bi and 3.7 Å for Si", "note": "The lattice lengths are the unstrained crystal's, and the bare levels the strained film's.", "hse06_gap_eV": 3.65, "r2scan_rvv10_gap_without_spin_orbit_coupling_eV": 3.26, "spin_orbit_coupling_included": true, "bare_ionisation_energy_eV": null, "bare_electron_affinity_eV": null}, "fit": "3 cells of Bi₂SiO₅(100) on 4 of GaAs(110), with [010] along [001], in 90.3 Å² and 240 atoms; the film is strained by +3.3% and +0.3% in the plane and −1.5% along its normal", "values": {"valence_offset_eV": -2.41, "conduction_offset_eV": -0.07, "work_of_separation_J_per_m2": null, "shortest_distance_across_A": 1.88, "interface_dipole_eV": null, "alignment": "between types I and II, as the two conduction edges are nearly level"}, "standard_errors": {}, "definitions": {"valence_offset_eV": "The film's valence edge less the substrate's.", "conduction_offset_eV": "The film's conduction edge less the substrate's.", "work_of_separation_J_per_m2": "The energy to part the interface into two relaxed slabs, with the film still strained.", "shortest_distance_across_A": "The shortest distance between an atom of the substrate and one of the film.", "interface_dipole_eV": "How far joining raises the film's levels against the substrate's, from where a common vacuum level puts them."}, "search": ["GaAs ends, before relaxing and in one cell of its face, in GaAs, GaAs at 2.0 Å", "Bi₂SiO₅ ends, before relaxing and in one cell of its face, in O₂, Bi₂ at 1.3 Å, O₂ at 2.4 Å (the cut goes through a plane of O₄, and leaves it partly filled, with O₂)"], "other_endings": [], "bonding": "shortest distance across 1.88 Å (O–Ga, the film's atom first); contacts within 1.17 times their covalent radii and 0.7 Å of both atoms' shortest: O–Ga 4.4 per nm² at 1.88–1.92 Å, Bi–As 2.2 per nm² at 2.84 Å", "structure": {"cell_A": [[0.0, 5.65, 0.0], [-15.98, 0.0, 0.0], [0.0, 0.0, 60.48]], "symbols": "Ga As Ga As Ga As Ga As Ga As Ga As Ga As Ga As Ga As Ga As Ga As Ga As Ga As Ga As Ga As Ga As Ga As Ga As Ga As Ga As Ga As Ga As Ga As Ga As Ga As Ga As Ga As Ga As Ga As Ga As Ga As Ga As Ga As Ga As Ga As Ga As Ga As Ga As Ga As Ga As Ga As Ga As Ga As Ga As Ga As Ga As Ga As Ga As O O Bi Bi O O Si Si O O O O Bi Bi O O O O Bi Bi O O Si Si O O O O Bi Bi O O O O Bi Bi O O Si Si O O O O Bi Bi O O O O Bi Bi O O Si Si O O O O Bi Bi O O O O Bi Bi O O Si Si O O O O Bi Bi O O O O Bi Bi O O Si Si O O O O Bi Bi O O O O Bi Bi O O Si Si O O O O Bi Bi O O O O Bi Bi O O Si Si O O O O Bi Bi O O O O Bi Bi O O Si Si O O O O Bi Bi O O", "substrate_atoms": 96, "positions_from_the_learned_potential_A": [[-9.99, 2.42, 7.92], [-11.99, 1.23, 7.26], [-11.99, 0.01, 9.41], [-9.99, 4.25, 9.51], [-9.99, 2.81, 11.51], [-11.99, 1.39, 11.48], [-11.98, 0.0, 13.49], [-9.99, 4.24, 13.49], [-9.99, 2.82, 15.49], [-11.98, 1.41, 15.49], [-11.98, 0.0, 17.48], [-9.99, 4.24, 17.48], [-9.99, 2.82, 19.48], [-11.98, 1.41, 19.48], [-11.98, 0.0, 21.48], [-9.99, 4.24, 21.48], [-9.99, 2.82, 23.48], [-11.98, 1.41, 23.48], [-12.0, 5.62, 25.46], [-9.98, 4.23, 25.46], [-10.0, 2.75, 27.41], [-12.01, 1.35, 27.46], [-11.8, 5.48, 29.37], [-10.0, 3.87, 29.51], [-6.0, 2.42, 7.92], [-8.0, 1.23, 7.26], [-7.99, 0.01, 9.41], [-6.0, 4.25, 9.51], [-5.99, 2.81, 11.51], [-7.99, 1.39, 11.48], [-7.99, 0.0, 13.49], [-5.99, 4.24, 13.49], [-5.99, 2.82, 15.49], [-7.99, 1.41, 15.49], [-7.99, 0.0, 17.48], [-5.99, 4.24, 17.48], [-5.99, 2.82, 19.48], [-7.99, 1.41, 19.48], [-7.99, 0.0, 21.48], [-5.99, 4.24, 21.48], [-5.99, 2.82, 23.48], [-7.99, 1.41, 23.48], [-7.97, 5.64, 25.47], [-6.0, 4.22, 25.49], [-6.0, 2.87, 27.56], [-7.97, 1.39, 27.48], [-8.22, 5.49, 29.36], [-5.88, 4.4, 29.49], [-2.0, 2.42, 7.92], [-4.0, 1.23, 7.26], [-4.0, 0.01, 9.41], [-2.0, 4.25, 9.51], [-2.0, 2.81, 11.51], [-4.0, 1.39, 11.48], [-3.99, 0.0, 13.49], [-2.0, 4.24, 13.49], [-2.0, 2.82, 15.49], [-3.99, 1.41, 15.49], [-3.99, 0.0, 17.48], [-2.0, 4.24, 17.48], [-2.0, 2.82, 19.48], [-3.99, 1.41, 19.48], [-3.99, 0.0, 21.48], [-2.0, 4.24, 21.48], [-2.0, 2.82, 23.48], [-3.99, 1.41, 23.48], [-4.01, 0.01, 25.46], [-1.99, 4.28, 25.45], [-1.97, 2.91, 27.46], [-3.97, 1.53, 27.37], [-3.83, 0.07, 29.26], [-2.01, 4.11, 29.58], [-13.99, 2.42, 7.92], [-0.01, 1.23, 7.26], [-0.0, 0.01, 9.41], [-13.98, 4.25, 9.51], [-13.98, 2.81, 11.51], [-0.0, 1.39, 11.48], [-15.98, 0.0, 13.49], [-13.98, 4.24, 13.49], [-13.98, 2.82, 15.49], [0.0, 1.41, 15.49], [0.0, 0.0, 17.48], [-13.98, 4.24, 17.48], [-13.98, 2.82, 19.48], [-15.98, 1.41, 19.48], [-15.98, 0.0, 21.48], [-13.98, 4.24, 21.48], [-13.98, 2.82, 23.48], [0.0, 1.41, 23.48], [-15.96, 5.65, 25.46], [-13.98, 4.2, 25.5], [-13.99, 2.8, 27.54], [-0.03, 1.45, 27.41], [-0.09, 0.05, 29.38], [-14.07, 4.25, 29.52], [-3.55, 0.62, 53.22], [-6.21, 1.48, 53.22], [-1.88, 0.07, 52.15], [-4.54, 2.02, 52.15], [-4.99, 0.3, 50.79], [-2.33, 1.8, 50.8], [-2.18, 2.89, 49.61], [-4.84, 4.86, 49.61], [-6.09, 3.75, 49.77], [-3.42, 3.99, 49.77], [-2.25, 2.22, 48.15], [-4.91, 5.53, 48.15], [-4.5, 2.26, 47.12], [-1.83, 5.47, 47.12], [-5.98, 1.13, 45.84], [-3.32, 0.97, 45.84], [-3.32, 3.79, 45.87], [-5.98, 3.95, 45.87], [-1.84, 2.65, 44.59], [-4.5, 5.09, 44.59], [-4.94, 2.87, 43.5], [-2.28, 4.87, 43.5], [-2.16, 0.06, 42.13], [-4.83, 2.03, 42.13], [-6.07, 0.91, 42.13], [-3.4, 1.18, 42.13], [-2.27, 4.87, 40.75], [-4.94, 2.87, 40.75], [-4.5, 5.09, 39.67], [-1.83, 2.65, 39.67], [-5.98, 3.95, 38.39], [-3.32, 3.79, 38.38], [-3.32, 0.97, 38.42], [-5.98, 1.12, 38.42], [-1.84, 5.47, 37.14], [-4.5, 2.26, 37.13], [-4.96, 5.56, 36.09], [-2.3, 1.94, 35.89], [-2.13, 2.9, 34.62], [-4.8, 4.83, 34.67], [-6.08, 3.77, 34.46], [-3.4, 3.96, 34.64], [-2.1, 2.24, 33.14], [-4.75, 0.18, 33.4], [-4.44, 2.9, 31.43], [-1.97, 0.32, 32.26], [-6.12, 1.76, 31.18], [-3.47, 1.08, 30.83], [-8.87, 0.62, 53.22], [-11.53, 1.48, 53.22], [-7.21, 0.07, 52.15], [-9.87, 2.02, 52.15], [-10.32, 0.3, 50.79], [-7.66, 1.8, 50.8], [-7.5, 2.89, 49.61], [-10.17, 4.86, 49.61], [-11.42, 3.75, 49.77], [-8.75, 3.99, 49.77], [-7.58, 2.22, 48.15], [-10.24, 5.53, 48.15], [-9.82, 2.26, 47.12], [-7.16, 5.47, 47.12], [-11.31, 1.13, 45.84], [-8.65, 0.97, 45.84], [-8.65, 3.79, 45.87], [-11.31, 3.95, 45.87], [-7.16, 2.65, 44.59], [-9.82, 5.09, 44.59], [-10.26, 2.87, 43.5], [-7.6, 4.87, 43.5], [-7.49, 0.06, 42.13], [-10.15, 2.03, 42.13], [-11.39, 0.91, 42.13], [-8.73, 1.18, 42.13], [-7.6, 4.87, 40.75], [-10.26, 2.87, 40.75], [-9.82, 5.09, 39.67], [-7.16, 2.65, 39.67], [-11.31, 3.95, 38.39], [-8.65, 3.79, 38.38], [-8.65, 0.97, 38.42], [-11.31, 1.12, 38.42], [-7.16, 5.47, 37.14], [-9.82, 2.26, 37.13], [-10.22, 0.0, 36.08], [-7.58, 2.28, 36.1], [-7.53, 2.98, 34.65], [-10.18, 4.91, 34.65], [-11.39, 3.77, 34.66], [-8.74, 4.11, 34.48], [-7.8, 1.91, 33.46], [-10.47, 0.22, 33.39], [-9.96, 1.89, 31.98], [-6.82, 0.28, 32.39], [-11.51, 0.81, 30.96], [-8.57, 0.69, 31.0], [-14.2, 0.62, 53.22], [-0.88, 1.48, 53.22], [-12.53, 0.07, 52.15], [-15.2, 2.02, 52.15], [-15.65, 0.3, 50.79], [-12.98, 1.8, 50.8], [-12.83, 2.89, 49.61], [-15.49, 4.86, 49.61], [-0.76, 3.75, 49.77], [-14.08, 3.99, 49.77], [-12.9, 2.22, 48.15], [-15.57, 5.53, 48.15], [-15.15, 2.26, 47.12], [-12.49, 5.47, 47.12], [-0.66, 1.13, 45.84], [-13.97, 0.97, 45.84], [-13.97, 3.79, 45.87], [-0.66, 3.95, 45.87], [-12.49, 2.65, 44.59], [-15.15, 5.09, 44.59], [-15.59, 2.87, 43.5], [-12.93, 4.87, 43.5], [-12.82, 0.06, 42.13], [-15.48, 2.03, 42.13], [-0.74, 0.91, 42.13], [-14.06, 1.18, 42.13], [-12.93, 4.87, 40.75], [-15.59, 2.87, 40.75], [-15.15, 5.09, 39.67], [-12.49, 2.65, 39.67], [-0.66, 3.95, 38.39], [-13.97, 3.79, 38.38], [-13.97, 0.97, 38.42], [-0.66, 1.12, 38.42], [-12.49, 5.47, 37.14], [-15.15, 2.26, 37.13], [-15.62, 0.09, 36.03], [-12.97, 2.01, 35.92], [-12.83, 2.97, 34.64], [-15.51, 4.9, 34.67], [-0.74, 3.78, 34.73], [-14.06, 4.09, 34.69], [-12.95, 2.26, 33.18], [-15.6, 0.07, 33.28], [-15.3, 2.7, 31.56], [-13.03, 0.26, 32.42], [-0.72, 1.21, 30.77], [-14.1, 1.19, 30.9]], "relaxed_positions_A": [[-9.99, 2.42, 7.92], [-11.99, 1.23, 7.26], [-11.99, 0.01, 9.41], [-9.99, 4.25, 9.51], [-9.99, 2.81, 11.51], [-11.99, 1.39, 11.48], [-11.98, 0.0, 13.49], [-9.99, 4.24, 13.49], [-9.99, 2.82, 15.49], [-11.98, 1.41, 15.49], [-11.98, 0.0, 17.48], [-9.99, 4.24, 17.48], [-9.99, 2.82, 19.48], [-11.98, 1.41, 19.48], [-11.98, 0.0, 21.48], [-9.99, 4.24, 21.48], [-9.99, 2.82, 23.48], [-11.98, 1.41, 23.48], [-12.01, 5.62, 25.45], [-9.99, 4.22, 25.48], [-10.01, 2.74, 27.43], [-12.02, 1.34, 27.47], [-11.82, 5.48, 29.39], [-10.02, 3.86, 29.54], [-6.0, 2.42, 7.92], [-8.0, 1.23, 7.26], [-7.99, 0.01, 9.41], [-6.0, 4.25, 9.51], [-5.99, 2.81, 11.51], [-7.99, 1.39, 11.48], [-7.99, 0.0, 13.49], [-5.99, 4.24, 13.49], [-5.99, 2.82, 15.49], [-7.99, 1.41, 15.49], [-7.99, 0.0, 17.48], [-5.99, 4.24, 17.48], [-5.99, 2.82, 19.48], [-7.99, 1.41, 19.48], [-7.99, 0.0, 21.48], [-5.99, 4.24, 21.48], [-5.99, 2.82, 23.48], [-7.99, 1.41, 23.48], [-7.98, 5.64, 25.47], [-6.01, 4.22, 25.49], [-6.01, 2.87, 27.55], [-7.98, 1.37, 27.49], [-8.24, 5.49, 29.38], [-5.89, 4.41, 29.48], [-2.0, 2.42, 7.92], [-4.0, 1.23, 7.26], [-4.0, 0.01, 9.41], [-2.0, 4.25, 9.51], [-2.0, 2.81, 11.51], [-4.0, 1.39, 11.48], [-3.99, 0.0, 13.49], [-2.0, 4.24, 13.49], [-2.0, 2.82, 15.49], [-3.99, 1.41, 15.49], [-3.99, 0.0, 17.48], [-2.0, 4.24, 17.48], [-2.0, 2.82, 19.48], [-3.99, 1.41, 19.48], [-3.99, 0.0, 21.48], [-2.0, 4.24, 21.48], [-2.0, 2.82, 23.48], [-3.99, 1.41, 23.48], [-4.02, 0.01, 25.46], [-2.0, 4.28, 25.46], [-1.99, 2.91, 27.46], [-3.98, 1.53, 27.37], [-3.85, 0.1, 29.26], [-2.04, 4.14, 29.58], [-13.99, 2.42, 7.92], [-0.01, 1.23, 7.26], [-0.0, 0.01, 9.41], [-13.98, 4.25, 9.51], [-13.98, 2.81, 11.51], [-0.0, 1.39, 11.48], [-15.98, 0.0, 13.49], [-13.98, 4.24, 13.49], [-13.98, 2.82, 15.49], [0.0, 1.41, 15.49], [0.0, 0.0, 17.48], [-13.98, 4.24, 17.48], [-13.98, 2.82, 19.48], [-15.98, 1.41, 19.48], [-15.98, 0.0, 21.48], [-13.98, 4.24, 21.48], [-13.98, 2.82, 23.48], [0.0, 1.41, 23.48], [-15.96, 5.65, 25.46], [-13.99, 4.2, 25.5], [-14.0, 2.8, 27.54], [-0.04, 1.46, 27.42], [-0.11, 0.07, 29.38], [-14.11, 4.26, 29.53], [-3.52, 0.63, 53.19], [-6.18, 1.49, 53.2], [-1.85, 0.08, 52.12], [-4.52, 2.04, 52.12], [-4.96, 0.31, 50.77], [-2.3, 1.81, 50.77], [-2.15, 2.9, 49.58], [-4.81, 4.87, 49.58], [-6.06, 3.76, 49.74], [-3.4, 4.01, 49.74], [-2.22, 2.23, 48.12], [-4.88, 5.54, 48.12], [-4.47, 2.27, 47.1], [-1.81, 5.49, 47.09], [-5.96, 1.14, 45.81], [-3.29, 0.98, 45.81], [-3.29, 3.81, 45.84], [-5.96, 3.96, 45.84], [-1.81, 2.66, 44.56], [-4.47, 5.1, 44.56], [-4.91, 2.88, 43.47], [-2.25, 4.88, 43.47], [-2.14, 0.07, 42.1], [-4.8, 2.04, 42.1], [-6.04, 0.93, 42.1], [-3.37, 1.19, 42.1], [-2.24, 4.89, 40.73], [-4.91, 2.88, 40.73], [-4.47, 5.1, 39.64], [-1.81, 2.66, 39.64], [-5.96, 3.96, 38.36], [-3.29, 3.8, 38.36], [-3.29, 0.98, 38.39], [-5.96, 1.13, 38.39], [-1.81, 5.49, 37.11], [-4.47, 2.27, 37.1], [-4.94, 5.63, 36.06], [-2.27, 1.96, 35.9], [-2.11, 2.93, 34.63], [-4.77, 4.86, 34.66], [-6.05, 3.79, 34.49], [-3.37, 3.98, 34.68], [-2.09, 2.26, 33.15], [-4.72, 0.15, 33.35], [-4.51, 2.91, 31.46], [-2.03, 0.35, 32.23], [-6.12, 1.7, 31.11], [-3.48, 1.13, 30.82], [-8.84, 0.63, 53.19], [-11.5, 1.49, 53.2], [-7.18, 0.08, 52.12], [-9.84, 2.04, 52.12], [-10.29, 0.31, 50.77], [-7.63, 1.81, 50.77], [-7.48, 2.9, 49.58], [-10.14, 4.87, 49.58], [-11.39, 3.76, 49.74], [-8.72, 4.01, 49.74], [-7.55, 2.23, 48.12], [-10.21, 5.54, 48.12], [-9.8, 2.27, 47.1], [-7.13, 5.49, 47.09], [-11.28, 1.14, 45.81], [-8.62, 0.98, 45.81], [-8.62, 3.81, 45.84], [-11.28, 3.96, 45.84], [-7.13, 2.66, 44.56], [-9.8, 5.1, 44.56], [-10.24, 2.88, 43.47], [-7.57, 4.88, 43.47], [-7.46, 0.07, 42.1], [-10.13, 2.04, 42.1], [-11.37, 0.93, 42.1], [-8.7, 1.19, 42.1], [-7.57, 4.89, 40.73], [-10.23, 2.88, 40.73], [-9.8, 5.1, 39.64], [-7.13, 2.66, 39.64], [-11.28, 3.96, 38.36], [-8.62, 3.8, 38.36], [-8.62, 0.98, 38.39], [-11.28, 1.13, 38.39], [-7.13, 5.49, 37.11], [-9.8, 2.27, 37.1], [-10.2, 0.03, 36.07], [-7.53, 2.24, 36.09], [-7.49, 2.97, 34.66], [-10.15, 4.9, 34.66], [-11.37, 3.77, 34.71], [-8.71, 4.08, 34.55], [-7.72, 1.95, 33.43], [-10.41, 0.17, 33.36], [-10.0, 1.89, 31.99], [-6.84, 0.28, 32.36], [-11.53, 0.83, 30.96], [-8.59, 0.72, 31.0], [-14.17, 0.63, 53.19], [-0.85, 1.49, 53.2], [-12.5, 0.08, 52.12], [-15.17, 2.04, 52.12], [-15.62, 0.31, 50.77], [-12.95, 1.81, 50.77], [-12.8, 2.9, 49.58], [-15.46, 4.87, 49.58], [-0.73, 3.76, 49.74], [-14.05, 4.01, 49.74], [-12.88, 2.23, 48.12], [-15.54, 5.54, 48.12], [-15.12, 2.27, 47.1], [-12.46, 5.49, 47.09], [-0.63, 1.14, 45.81], [-13.95, 0.98, 45.81], [-13.94, 3.81, 45.84], [-0.63, 3.96, 45.84], [-12.46, 2.66, 44.56], [-15.12, 5.1, 44.56], [-15.56, 2.88, 43.47], [-12.9, 4.88, 43.47], [-12.79, 0.07, 42.1], [-15.45, 2.04, 42.1], [-0.71, 0.93, 42.1], [-14.03, 1.19, 42.1], [-12.9, 4.89, 40.73], [-15.56, 2.88, 40.73], [-15.12, 5.1, 39.64], [-12.46, 2.66, 39.64], [-0.63, 3.96, 38.36], [-13.95, 3.8, 38.36], [-13.94, 0.98, 38.39], [-0.63, 1.13, 38.39], [-12.46, 5.49, 37.11], [-15.12, 2.27, 37.1], [-15.58, 0.1, 36.03], [-12.92, 2.0, 35.96], [-12.79, 2.95, 34.67], [-15.46, 4.9, 34.67], [-0.73, 3.81, 34.74], [-14.03, 4.05, 34.74], [-12.89, 2.23, 33.22], [-15.49, 0.05, 33.28], [-15.33, 2.72, 31.57], [-13.08, 0.24, 32.41], [-0.73, 1.23, 30.78], [-14.11, 1.23, 30.92]], "largest_force_eV_per_A": 0.079}, "notes_on_the_results": {"warnings": ["Bi₂SiO₅'s bare levels, and so the dipole, are those of its partly filled plane, and may be far from a real surface's. So may the line-up, where the crystals hardly bond.", "Alone, the slab of Bi₂SiO₅ has rearranged, moving an atom of Bi by 2.3 Å. Its bare levels are that slab's, and the work is measured against it.", "The joined cell is the search's own, and wasn't started again from the lower bare film, so it may not be the lowest. A lower one would have a higher work, and could have another line-up and dipole.", "The comparison with measurements had each search's own bare slabs and joined cell, so it doesn't test a work that is found this way.", "The comparison with measurements had no search of the whole zone, and took every spin–orbit shift from r²SCAN, so it doesn't test how the edges of Bi₂SiO₅ are found here."], "why_null": "Values of bare_ionisation_energy_eV, bare_electron_affinity_eV, work_of_separation_J_per_m2 and interface_dipole_eV that aren't known to be sound are left out."}, "run_times": ["structure search with the learned potential PET-MAD and D3 (240 atoms): 833 s on 16 vCPUs (AMD EPYC).", "r²SCAN+rVV10 potentials and edges of a bulk crystal in our DFT code, 2 runs (2 to 16 atoms): 6 to 9 s each on 16 vCPUs (AMD EPYC, Intel Xeon).", "HSE06 band edges of a bulk crystal in our DFT code, 2 runs (2 to 16 atoms): 11 to 21 s each on 16 vCPUs (AMD EPYC, Intel Xeon).", "r²SCAN+rVV10 relaxation of a slab in our DFT code (240 atoms): 1,420 s on 60 vCPUs (AMD EPYC).", "r²SCAN+rVV10 single point of a slab in our DFT code (240 atoms): 340 s on 60 vCPUs (AMD EPYC).", "r²SCAN+rVV10 relaxation of a slab in our DFT code, 2 runs (96 to 144 atoms): 116 to 192 s each on 16 vCPUs (AMD EPYC).", "r²SCAN+rVV10 single point of a slab in our DFT code, 2 runs (96 to 144 atoms): 111 to 129 s each on 16 vCPUs (AMD EPYC).", "r²SCAN+rVV10 relaxation of the film that starts from the table's slab in our DFT code (144 atoms): 331 s on 16 vCPUs (Intel Xeon).", "r²SCAN+rVV10 single point of the film that starts from the table's slab in our DFT code (144 atoms): 127 s on 16 vCPUs (Intel Xeon).", "HSE06 band edges of GaAs, at listed points and over the zone, in our DFT code (2 atoms): 12 s on 16 vCPUs (AMD EPYC).", "HSE06 band edges of Bi₂SiO₅, at listed points and over the zone, in our DFT code (16 atoms): 19 s on 16 vCPUs (AMD EPYC).", "HSE06 band edges of Bi₂SiO₅ over the zone, without and with spin–orbit coupling, each started from r²SCAN, in our DFT code (16 atoms): 125 s on 16 vCPUs (Intel Xeon)."]}